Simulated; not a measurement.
{"material": "Fm-3m YP(100) on Pc Ag₂ZnSiS₄(010)", "family": "metals on semiconductors and insulators", "design": {"substrate": "Ag2ZnSiS4", "film": "YP", "fit": 1}, "method": "One abrupt interface between two stoichiometric slabs in vacuum, at 0 K, with the film strained to the substrate. Indices are on the axes of each space group's standard setting. Each crystal was relaxed beforehand in r²SCAN+rVV10 in VASP. The learned potential PET-MAD ranked its faces and endings, and with D3 chose the arrangement, and but for magnetic metals and some other magnets set the film's thinning and inner displacements and each slab's far face, which DFT holds as they are. r²SCAN+rVV10 in our DFT code (PAW, 480 eV, dipole correction) relaxed up to 6 Å on each side of the interface, and the same atoms of each slab alone, for up to three pairs of endings. The values are those of the pair with the highest work of separation less the cost of its two cuts, which is the potential's less what the bare slabs gain in DFT. Band edges are those of the unstrained bulk crystals in HSE06, plus any spin–orbit shift from r²SCAN in VASP, lined up by the atoms' potentials in each slab's middle, and followed to the interface along any field there.", "check_against_measurements": {"summary": "The barriers were compared with published measurements on 249 pairs, whatever face was measured and with a pair's two barriers related by its measured gap, and were 0.45 eV off for electrons and 0.53 for holes (root mean square), with the largest misses on wide gaps. Their differences between two substrates under one metal beat predicting none, though for electrons only narrowly without the gaps of over 5 eV, but those between two metals on one substrate didn't: they were 0.44 eV off against 0.38, though 70% of those measured at 0.2 eV or more had the right sign. The works were compared with those of 62 pairs, mostly from liquid drops on ceramics or glass and then raised by 28% (the median by which the solid metals' calculated surface energies exceed their liquids' measured surface tensions), and were 0.76 J/m² too high on average, most of all on nitrides, SiC and diamond, and their differences were worse than predicting none (1.04 against 0.54 J/m²). The dipole is unchecked. Where two metals' barriers were calculated to differ by 0.65 eV or more, the measured difference was typically a third of that, so a ranking of metals is the calculation's, and may not hold in real contacts. The 25 electron barriers that were calculated at 0.6 eV or less, with 1.5 eV or more for holes, were 0.5 eV too low on average. About a fifth of the library was added after this comparison: most of its magnets, ordered alloys and semimetals, every crystal of over 24 atoms, and those with Pr, Nd or a noble gas. Eleven electron barriers with those metals, seven of them Cr's, were then 0.77 eV off, or 0.43 without Cr on BN, which was 2.2 eV too low. Three more were stopped unfinished.", "properties": {"electron barrier": {"bar": "missed, with an error in a change of substrate of 0.63 eV, against a bar of 0.40 and 1.31 for predicting no change", "least_change_taken_as_resolved": "0.65 eV"}, "hole barrier": {"bar": "missed, with an error in a change of substrate of 0.80 eV, against a bar of 0.40 and 1.71 for predicting no change", "least_change_taken_as_resolved": "0.8 eV"}}, "failed": {"a barrier's change between two metals on one substrate": "an error of 0.44 eV, against a bar of 0.40 and 0.38 for predicting no change", "work of separation": "an error in a change of 1.04 J/m², against a bar of 0.45 and 0.54 for predicting no change"}}, "known_limit": "Against measurements of liquid metals on crystals with a gap, this method's works of separation did worse than predicting no change. They are those of ideal, clean faces, and can be many times the measured ones, above all on diamond, SiC and nitrides.", "warnings": ["Nothing tests how far the two crystals would react in time, or whether this interface could be grown. Other faces, endings or oxygen contents can give very different values."], "caution": "Some of these results are doubtful; see the notes after them.", "substrate": {"formula": "Ag2ZnSiS4", "space_group": "Pc", "lattice_lengths_A": [6.402, 6.529, 10.095], "face": "(010)", "cells_in_the_ending": 1, "outer_planes_before_relaxing": "AgZnS₂, SiS at 1.0 Å, AgS at 1.3 Å", "on_the_relaxed_bare_face": "each element's outermost atom lies at a depth of 0.0 Å for S, 0.9 Å for Ag, 1.1 Å for Zn and 1.1 Å for Si", "hse06_gap_eV": 2.98, "r2scan_rvv10_gap_without_spin_orbit_coupling_eV": 2.24, "spin_orbit_coupling_included": true, "bare_ionisation_energy_eV": 6.68, "bare_electron_affinity_eV": 3.7}, "film": {"formula": "YP", "space_group": "Fm-3m", "lattice_lengths_A": [5.67, 5.67, 5.67], "face": "(100)", "cells_in_the_ending": 1, "outer_planes_before_relaxing": "YP, YP at 2.8 Å", "on_the_relaxed_bare_face": "each element's outermost atom lies at a depth of 0.0 Å for P and 0.1 Å for Y", "note": "The lattice lengths are the unstrained crystal's, and the bare levels the strained film's.", "bare_work_function_eV": 4.04}, "fit": "10 cells of YP(100) on 3 of Ag₂ZnSiS₄(010), with [011] along [101], in 150.9 Å² and 244 atoms; the film is strained by −1.9% and −4.3% in the plane and +0.6% along its normal", "values": {"electron_barrier_eV": 1.4, "hole_barrier_eV": 1.58, "work_of_separation_J_per_m2": 0.65, "shortest_distance_across_A": 2.34, "interface_dipole_eV": -1.07}, "standard_errors": {}, "definitions": {"electron_barrier_eV": "The substrate's conduction edge less the Fermi level.", "hole_barrier_eV": "The Fermi level less the substrate's valence edge.", "work_of_separation_J_per_m2": "The energy to part the interface into two relaxed slabs, with the film still strained.", "shortest_distance_across_A": "The shortest distance between an atom of the substrate and one of the film.", "interface_dipole_eV": "How far joining raises the film's levels against the substrate's, from where a common vacuum level puts them."}, "search": ["the learned potential PET-MAD, with D3's dispersion, relaxed 32 placings, and has a work of separation of 0.69 J/m² for this one", "Ag₂ZnSiS₄ ends, before relaxing and in one cell of its face, in AgZnS₂, SiS at 1.0 Å, AgS at 1.3 Å", "YP ends, before relaxing and in one cell of its face, in YP, YP at 2.8 Å"], "other_endings": [], "bonding": "shortest distance across 2.34 Å (P–Zn, the film's atom first); contacts within 1.17 times their covalent radii and 0.7 Å of both atoms' shortest: P–Zn 2.0 per nm² at 2.34–2.43 Å, P–Ag 1.3 per nm² at 2.56–2.66 Å, Y–S 5.3 per nm² at 2.82–3.40 Å, Y–Ag 2.0 per nm² at 3.09–3.42 Å", "structure": {"cell_A": [[-0.065, 7.858, 0.0], [-19.206, 0.0, 0.0], [0.0, 0.0, 44.8]], "symbols": "S Ag S Zn S Si Ag S S Ag Si S Zn S Ag S S Ag S Zn S Si Ag S S Ag Si S Zn S Ag S S Ag S Zn S Si Ag S S Ag Si S Zn S Ag S S Ag S Zn S Si Ag S S Ag Si S Zn S Ag S S Ag S Zn S Si Ag S S Ag Si S Zn S Ag S S Ag S Zn S Si Ag S S Ag Si S Zn S Ag S S Ag S Zn S Si Ag S S Ag Si S Zn S Ag S S Ag S Zn S Si Ag S S Ag Si S Zn S Ag S S Ag S Zn S Si Ag S S Ag Si S Zn S Ag S Y P Y P Y P Y P Y P Y P Y P Y P Y P Y P Y P Y P Y P Y P Y P Y P Y P Y P Y P Y P Y P Y P Y P Y P Y P Y P Y P Y P Y P Y P Y P Y P Y P Y P Y P Y P Y P Y P Y P Y P Y P Y P Y P Y P Y P Y P Y P Y P Y P Y P", "substrate_atoms": 144, "positions_from_the_learned_potential_A": [[-9.11, 6.22, 6.57], [-6.87, 5.83, 7.45], [-8.76, 1.84, 6.9], [-6.65, 1.88, 7.64], [-11.72, 0.06, 7.5], [-9.57, 0.03, 7.71], [-9.45, 4.12, 7.93], [-12.06, 3.83, 8.27], [-9.02, 7.84, 9.8], [-12.87, 7.83, 9.85], [-12.8, 3.99, 10.28], [-8.52, 4.07, 10.34], [-9.61, 5.99, 11.05], [-11.95, 5.76, 11.1], [-9.72, 1.98, 11.11], [-12.21, 2.17, 11.24], [-9.03, 6.13, 13.32], [-6.54, 5.9, 13.46], [-8.75, 1.79, 13.48], [-6.43, 2.03, 13.49], [-11.71, 0.14, 14.25], [-9.59, 0.04, 14.35], [-9.64, 3.93, 14.55], [-12.16, 3.87, 14.72], [-8.99, 7.8, 16.37], [-12.87, 7.86, 16.54], [-12.82, 3.97, 16.75], [-8.54, 4.07, 16.85], [-9.66, 5.96, 17.6], [-11.98, 5.72, 17.62], [-9.71, 1.98, 17.64], [-12.19, 2.2, 17.77], [-9.05, 6.16, 19.86], [-6.59, 5.9, 20.01], [-8.77, 1.82, 20.0], [-6.45, 2.0, 19.99], [-11.73, 0.16, 20.76], [-9.6, 0.07, 20.88], [-9.81, 3.94, 20.94], [-12.32, 3.91, 21.23], [-8.92, 0.1, 22.9], [-12.93, 7.48, 23.03], [-12.67, 3.82, 23.33], [-8.55, 4.21, 23.16], [-9.31, 6.12, 24.25], [-11.67, 5.53, 24.11], [-9.5, 2.21, 24.35], [-12.07, 1.93, 24.04], [-2.71, 6.22, 6.57], [-0.47, 5.83, 7.45], [-2.36, 1.84, 6.9], [-0.25, 1.88, 7.64], [-5.32, 0.06, 7.5], [-3.16, 0.03, 7.71], [-3.05, 4.12, 7.93], [-5.66, 3.83, 8.27], [-2.61, 7.84, 9.8], [-6.47, 7.83, 9.85], [-6.39, 3.99, 10.28], [-2.12, 4.07, 10.34], [-3.21, 5.99, 11.05], [-5.55, 5.76, 11.1], [-3.32, 1.98, 11.11], [-5.81, 2.17, 11.24], [-2.62, 6.13, 13.32], [-0.14, 5.9, 13.46], [-2.35, 1.79, 13.48], [-0.02, 2.03, 13.49], [-5.31, 0.14, 14.25], [-3.19, 0.04, 14.35], [-3.23, 3.93, 14.55], [-5.75, 3.87, 14.72], [-2.59, 7.8, 16.37], [-6.47, 7.86, 16.54], [-6.42, 3.97, 16.75], [-2.14, 4.07, 16.85], [-3.26, 5.96, 17.6], [-5.58, 5.72, 17.62], [-3.31, 1.98, 17.64], [-5.79, 2.2, 17.77], [-2.62, 6.11, 19.87], [-0.16, 5.86, 20.0], [-2.35, 1.78, 20.03], [-0.04, 2.01, 19.96], [-5.31, 0.12, 20.73], [-3.2, 0.01, 20.88], [-3.28, 3.91, 21.08], [-5.77, 3.84, 21.17], [-2.66, 0.02, 22.97], [-6.48, 7.25, 22.94], [-6.47, 3.76, 23.19], [-2.14, 4.21, 23.36], [-1.79, 6.27, 24.41], [-5.56, 5.32, 24.29], [-3.61, 2.24, 23.76], [-6.06, 1.84, 24.01], [-15.51, 6.22, 6.57], [-13.28, 5.83, 7.45], [-15.16, 1.84, 6.9], [-13.05, 1.88, 7.64], [-18.12, 0.06, 7.5], [-15.97, 0.03, 7.71], [-15.86, 4.12, 7.93], [-18.46, 3.83, 8.27], [-15.42, 7.84, 9.8], [-19.27, 7.83, 9.85], [-19.2, 3.99, 10.28], [-14.93, 4.07, 10.34], [-16.01, 5.99, 11.05], [-18.36, 5.76, 11.1], [-16.12, 1.98, 11.11], [-18.61, 2.17, 11.24], [-15.43, 6.13, 13.32], [-12.95, 5.9, 13.46], [-15.15, 1.79, 13.48], [-12.83, 2.03, 13.49], [-18.12, 0.14, 14.25], [-15.99, 0.04, 14.35], [-16.04, 3.93, 14.55], [-18.56, 3.87, 14.72], [-15.39, 7.8, 16.37], [-19.27, 7.86, 16.54], [-19.22, 3.97, 16.75], [-14.95, 4.07, 16.85], [-16.06, 5.96, 17.6], [-18.39, 5.72, 17.62], [-16.11, 1.98, 17.64], [-18.6, 2.2, 17.77], [-15.46, 6.11, 19.94], [-12.98, 5.98, 19.95], [-15.17, 1.85, 20.06], [-12.83, 2.03, 20.01], [-18.08, 0.12, 20.57], [-15.97, 0.07, 20.89], [-15.94, 3.91, 21.48], [-18.5, 3.82, 21.14], [-15.38, 0.13, 22.98], [-0.19, 7.55, 22.66], [-0.06, 3.71, 23.11], [-14.79, 4.32, 23.77], [-16.21, 6.33, 24.36], [-18.43, 5.48, 24.01], [-16.22, 2.29, 24.3], [-18.73, 1.87, 23.96], [-3.33, 5.03, 38.1], [-1.43, 6.99, 38.23], [-1.43, 6.99, 35.35], [-3.33, 5.03, 35.33], [-3.33, 5.02, 32.49], [-1.43, 6.99, 32.49], [-1.44, 6.98, 29.63], [-3.33, 5.04, 29.66], [-3.43, 5.0, 26.84], [-1.47, 6.98, 26.61], [-18.7, 5.03, 38.1], [-16.79, 6.99, 38.23], [-16.79, 6.99, 35.35], [-18.7, 5.03, 35.33], [-18.7, 5.02, 32.49], [-16.79, 6.99, 32.49], [-16.79, 6.98, 29.62], [-18.69, 5.04, 29.62], [-18.69, 4.99, 26.8], [-16.74, 6.99, 26.62], [-14.86, 5.03, 38.1], [-12.95, 6.99, 38.23], [-12.95, 6.99, 35.35], [-14.86, 5.03, 35.33], [-14.86, 5.02, 32.49], [-12.95, 6.99, 32.49], [-12.94, 6.99, 29.66], [-14.87, 5.03, 29.67], [-14.8, 4.98, 26.85], [-12.99, 7.02, 26.91], [-11.02, 5.03, 38.1], [-9.11, 6.99, 38.23], [-9.11, 6.99, 35.35], [-11.02, 5.03, 35.33], [-11.02, 5.02, 32.49], [-9.11, 6.99, 32.49], [-9.1, 6.99, 29.58], [-11.0, 5.04, 29.65], [-11.07, 5.03, 26.81], [-9.11, 6.98, 26.52], [-7.17, 5.03, 38.1], [-5.27, 6.99, 38.23], [-5.27, 6.99, 35.35], [-7.18, 5.03, 35.33], [-7.17, 5.02, 32.49], [-5.27, 6.99, 32.49], [-5.29, 7.0, 29.66], [-7.19, 5.03, 29.61], [-7.09, 5.04, 26.68], [-5.26, 7.07, 26.94], [-3.3, 1.1, 38.1], [-1.4, 3.06, 38.23], [-1.4, 3.06, 35.35], [-3.3, 1.1, 35.33], [-3.3, 1.1, 32.49], [-1.4, 3.06, 32.49], [-1.4, 3.06, 29.64], [-3.29, 1.09, 29.68], [-3.34, 1.14, 26.92], [-1.43, 3.09, 26.86], [-18.67, 1.1, 38.1], [-16.76, 3.06, 38.23], [-16.76, 3.06, 35.35], [-18.67, 1.1, 35.33], [-18.67, 1.1, 32.49], [-16.76, 3.06, 32.49], [-16.76, 3.05, 29.64], [-18.67, 1.07, 29.57], [-18.69, 1.18, 26.68], [-16.73, 3.05, 26.83], [-14.82, 1.1, 38.1], [-12.92, 3.06, 38.23], [-12.92, 3.06, 35.35], [-14.83, 1.1, 35.33], [-14.82, 1.1, 32.49], [-12.92, 3.06, 32.49], [-12.91, 3.07, 29.71], [-14.84, 1.09, 29.68], [-14.76, 1.11, 26.92], [-12.94, 3.1, 27.02], [-10.98, 1.1, 38.1], [-9.08, 3.06, 38.23], [-9.08, 3.06, 35.35], [-10.98, 1.1, 35.33], [-10.98, 1.1, 32.49], [-9.08, 3.06, 32.49], [-9.07, 3.05, 29.59], [-10.97, 1.09, 29.63], [-11.07, 1.14, 26.75], [-9.09, 3.05, 26.76], [-7.14, 1.1, 38.1], [-5.24, 3.06, 38.23], [-5.24, 3.06, 35.35], [-7.14, 1.1, 35.33], [-7.14, 1.1, 32.49], [-5.24, 3.06, 32.49], [-5.26, 3.07, 29.7], [-7.16, 1.1, 29.61], [-7.08, 1.15, 26.66], [-5.22, 3.06, 27.01]], "relaxed_positions_A": [[-9.11, 6.22, 6.57], [-6.87, 5.83, 7.45], [-8.76, 1.84, 6.9], [-6.65, 1.88, 7.64], [-11.72, 0.06, 7.5], [-9.57, 0.03, 7.71], [-9.45, 4.12, 7.93], [-12.06, 3.83, 8.27], [-9.02, 7.84, 9.8], [-12.87, 7.83, 9.85], [-12.8, 3.99, 10.28], [-8.52, 4.07, 10.34], [-9.61, 5.99, 11.05], [-11.95, 5.76, 11.1], [-9.72, 1.98, 11.11], [-12.21, 2.17, 11.24], [-9.03, 6.13, 13.32], [-6.54, 5.9, 13.46], [-8.75, 1.79, 13.48], [-6.43, 2.03, 13.49], [-11.71, 0.14, 14.25], [-9.59, 0.04, 14.35], [-9.64, 3.93, 14.55], [-12.16, 3.87, 14.72], [-8.99, 7.8, 16.37], [-12.87, 7.86, 16.54], [-12.82, 3.97, 16.75], [-8.54, 4.07, 16.85], [-9.66, 5.96, 17.6], [-11.98, 5.72, 17.62], [-9.71, 1.98, 17.64], [-12.19, 2.2, 17.77], [-9.05, 6.16, 19.86], [-6.58, 5.9, 19.99], [-8.77, 1.82, 19.98], [-6.45, 2.0, 20.01], [-11.73, 0.15, 20.76], [-9.61, 0.08, 20.87], [-9.81, 3.92, 20.94], [-12.31, 3.91, 21.22], [-8.91, 0.11, 22.89], [-12.91, 7.5, 23.06], [-12.67, 3.81, 23.33], [-8.56, 4.24, 23.14], [-9.35, 6.14, 24.24], [-11.69, 5.54, 24.12], [-9.47, 2.23, 24.36], [-12.04, 1.93, 24.03], [-2.71, 6.22, 6.57], [-0.47, 5.83, 7.45], [-2.36, 1.84, 6.9], [-0.25, 1.88, 7.64], [-5.32, 0.06, 7.5], [-3.16, 0.03, 7.71], [-3.05, 4.12, 7.93], [-5.66, 3.83, 8.27], [-2.61, 7.84, 9.8], [-6.47, 7.83, 9.85], [-6.39, 3.99, 10.28], [-2.12, 4.07, 10.34], [-3.21, 5.99, 11.05], [-5.55, 5.76, 11.1], [-3.32, 1.98, 11.11], [-5.81, 2.17, 11.24], [-2.62, 6.13, 13.32], [-0.14, 5.9, 13.46], [-2.35, 1.79, 13.48], [-0.02, 2.03, 13.49], [-5.31, 0.14, 14.25], [-3.19, 0.04, 14.35], [-3.23, 3.93, 14.55], [-5.75, 3.87, 14.72], [-2.59, 7.8, 16.37], [-6.47, 7.86, 16.54], [-6.42, 3.97, 16.75], [-2.14, 4.07, 16.85], [-3.26, 5.96, 17.6], [-5.58, 5.72, 17.62], [-3.31, 1.98, 17.64], [-5.79, 2.2, 17.77], [-2.62, 6.12, 19.87], [-0.16, 5.83, 19.99], [-2.37, 1.78, 20.02], [-0.06, 2.0, 19.98], [-5.32, 0.12, 20.75], [-3.21, 0.02, 20.88], [-3.26, 3.93, 21.08], [-5.75, 3.85, 21.17], [-2.64, 0.01, 22.96], [-6.46, 7.26, 23.0], [-6.47, 3.78, 23.19], [-2.14, 4.18, 23.36], [-1.78, 6.25, 24.42], [-5.55, 5.33, 24.29], [-3.65, 2.23, 23.73], [-6.09, 1.85, 24.02], [-15.51, 6.22, 6.57], [-13.28, 5.83, 7.45], [-15.16, 1.84, 6.9], [-13.05, 1.88, 7.64], [-18.12, 0.06, 7.5], [-15.97, 0.03, 7.71], [-15.86, 4.12, 7.93], [-18.46, 3.83, 8.27], [-15.42, 7.84, 9.8], [-19.27, 7.83, 9.85], [-19.2, 3.99, 10.28], [-14.93, 4.07, 10.34], [-16.01, 5.99, 11.05], [-18.36, 5.76, 11.1], [-16.12, 1.98, 11.11], [-18.61, 2.17, 11.24], [-15.43, 6.13, 13.32], [-12.95, 5.9, 13.46], [-15.15, 1.79, 13.48], [-12.83, 2.03, 13.49], [-18.12, 0.14, 14.25], [-15.99, 0.04, 14.35], [-16.04, 3.93, 14.55], [-18.56, 3.87, 14.72], [-15.39, 7.8, 16.37], [-19.27, 7.86, 16.54], [-19.22, 3.97, 16.75], [-14.95, 4.07, 16.85], [-16.06, 5.96, 17.6], [-18.39, 5.72, 17.62], [-16.11, 1.98, 17.64], [-18.6, 2.2, 17.77], [-15.46, 6.11, 19.94], [-12.98, 5.98, 19.95], [-15.18, 1.85, 20.05], [-12.84, 2.02, 20.02], [-18.09, 0.11, 20.58], [-15.98, 0.07, 20.89], [-15.92, 3.92, 21.46], [-18.5, 3.81, 21.14], [-15.37, 0.12, 22.97], [-0.16, 7.5, 22.69], [-0.07, 3.68, 23.11], [-14.79, 4.3, 23.75], [-16.21, 6.31, 24.34], [-18.43, 5.45, 24.03], [-16.23, 2.28, 24.33], [-18.73, 1.84, 23.95], [-3.33, 5.03, 38.16], [-1.43, 6.99, 38.29], [-1.43, 6.99, 35.41], [-3.33, 5.03, 35.39], [-3.33, 5.03, 32.55], [-1.43, 6.99, 32.55], [-1.43, 6.98, 29.71], [-3.33, 5.04, 29.72], [-3.41, 5.01, 26.9], [-1.47, 6.99, 26.61], [-18.7, 5.03, 38.16], [-16.79, 6.99, 38.29], [-16.79, 6.99, 35.41], [-18.7, 5.03, 35.39], [-18.7, 5.03, 32.55], [-16.79, 6.99, 32.55], [-16.79, 6.98, 29.69], [-18.69, 5.04, 29.66], [-18.69, 5.01, 26.83], [-16.74, 6.99, 26.6], [-14.85, 5.03, 38.16], [-12.95, 6.99, 38.29], [-12.95, 6.99, 35.41], [-14.86, 5.03, 35.39], [-14.85, 5.03, 32.55], [-12.95, 6.99, 32.55], [-12.94, 6.99, 29.71], [-14.87, 5.03, 29.72], [-14.8, 4.99, 26.9], [-12.98, 7.02, 26.92], [-11.01, 5.03, 38.16], [-9.11, 6.99, 38.29], [-9.11, 6.99, 35.41], [-11.02, 5.03, 35.39], [-11.01, 5.03, 32.55], [-9.11, 6.99, 32.55], [-9.1, 6.99, 29.66], [-10.99, 5.04, 29.7], [-11.06, 5.04, 26.85], [-9.11, 6.98, 26.51], [-7.17, 5.03, 38.16], [-5.27, 6.99, 38.29], [-5.27, 6.99, 35.41], [-7.17, 5.03, 35.39], [-7.17, 5.03, 32.55], [-5.27, 6.99, 32.55], [-5.29, 7.0, 29.7], [-7.19, 5.03, 29.66], [-7.09, 5.05, 26.71], [-5.25, 7.07, 26.95], [-3.3, 1.1, 38.16], [-1.39, 3.07, 38.29], [-1.39, 3.06, 35.41], [-3.3, 1.1, 35.39], [-3.3, 1.1, 32.55], [-1.39, 3.06, 32.55], [-1.39, 3.06, 29.69], [-3.28, 1.09, 29.73], [-3.33, 1.14, 26.96], [-1.42, 3.09, 26.86], [-18.66, 1.1, 38.16], [-16.76, 3.07, 38.29], [-16.76, 3.06, 35.41], [-18.67, 1.1, 35.39], [-18.66, 1.1, 32.55], [-16.76, 3.06, 32.55], [-16.76, 3.05, 29.69], [-18.66, 1.07, 29.61], [-18.68, 1.18, 26.69], [-16.73, 3.05, 26.82], [-14.82, 1.1, 38.16], [-12.92, 3.07, 38.29], [-12.92, 3.06, 35.41], [-14.82, 1.1, 35.39], [-14.82, 1.1, 32.55], [-12.92, 3.06, 32.55], [-12.9, 3.07, 29.74], [-14.83, 1.09, 29.73], [-14.77, 1.11, 26.97], [-12.94, 3.1, 27.01], [-10.98, 1.1, 38.16], [-9.08, 3.07, 38.29], [-9.08, 3.06, 35.41], [-10.98, 1.1, 35.39], [-10.98, 1.1, 32.55], [-9.08, 3.06, 32.55], [-9.07, 3.05, 29.64], [-10.97, 1.09, 29.67], [-11.06, 1.14, 26.78], [-9.08, 3.06, 26.75], [-7.14, 1.1, 38.16], [-5.24, 3.07, 38.29], [-5.23, 3.06, 35.41], [-7.14, 1.1, 35.39], [-7.14, 1.1, 32.55], [-5.24, 3.06, 32.55], [-5.26, 3.07, 29.74], [-7.16, 1.1, 29.66], [-7.09, 1.15, 26.7], [-5.21, 3.07, 27.02]], "largest_force_eV_per_A": 0.044}, "notes_on_the_results": {"warnings": ["YP has few states at its Fermi level, which its faces, strain or doping can therefore move, and it's calculated without spin–orbit coupling.", "The joined cell has rearranged, moving an atom of Zn in Ag₂ZnSiS₄ by 1.5 Å, and another search could end elsewhere.", "The crystals have begun to react or mix, and the values include that. These atoms have lost at least half of their shortest bonds to their own crystal, and are bonded to the other: 1 S of Ag₂ZnSiS₄ (from Zn to Y)."]}, "run_times": ["structure search with the learned potential PET-MAD and D3 (244 atoms): 363 s on 16 vCPUs (AMD EPYC).", "r²SCAN+rVV10 potentials and edges of a bulk crystal in our DFT code (16 atoms): 14 s on 16 vCPUs (AMD EPYC).", "HSE06 band edges of a bulk crystal in our DFT code (16 atoms): 9 s on 16 vCPUs (AMD EPYC).", "r²SCAN+rVV10 relaxation of a slab in our DFT code, 3 runs (100 to 244 atoms): 44 to 1,204 s each on 16 vCPUs (AMD EPYC, Intel Xeon).", "r²SCAN+rVV10 single point of a slab in our DFT code (244 atoms): 468 s on 60 vCPUs (AMD EPYC).", "r²SCAN+rVV10 single point of a slab in our DFT code, 2 runs (100 to 144 atoms): 244 to 260 s each on 16 vCPUs (Intel Xeon)."]}